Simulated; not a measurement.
{"series": "Local modes of C_Si–Ga_Si in α-quartz SiO₂, by charge", "what_changes": "the charge", "about": "These values are gathered from the members' own records, and the series may have further members that aren't given here. A pair of members is compared in the methods that have both. The methods disagree on it if two put it in opposite orders, each by more than any stated margin, and it's otherwise too close to tell if one is within that margin. Signs are counted likewise. A percentage is null where the mean size is within the margin. Agreement between methods doesn't show that they're right.", "quantities": [{"quantity": "the harmonic wavenumber of the highest local vibrational mode of the defect's light atoms and their neighbours, in cm⁻¹", "methods_and_checks": ["Plane-wave PAW DFT in VASP, by finite displacements, in cells of 64 to 224 sites. Each method relaxes the defect itself, on one fixed lattice. A mode counts as local only outside the host's phonon bands, so a defect with none may still vibrate faster than one whose mode lies in a gap between them. Another method's value is for the mode that is highest in r²SCAN, though it may not be that method's own highest. It's r²SCAN's value times their ratio, which may be from a smaller cell or fewer k-points. A small v is a vacancy. For modes of heavier atoms, r²SCAN passed a check against 45 measured lines in semiconductors, with none in an oxide. It found no mode for one. Its harmonic values of the rest were 2.0% off on average and 9% at worst, and its changes between defects in one host were 8% off, with the right sign in 269 of the 270 that were over 3%. HSE06 was about 2% off, and PBEsol and RPBE 3 to 4% too low."], "members": [{"member": "-1", "note": "In r²SCAN it lies 1% above the host's phonon bands, but so near them that the longest longitudinal optical waves, which the cell lacks, may reach it. The light atom with the largest share is C (35%), which is nearest to O at 1.33 Å and O at 1.41 Å.", "r²SCAN": 1239.0, "HSE06": 1275.0, "PBEsol": 1219.0, "RPBE": 1201.0}, {"member": "0", "note": "In r²SCAN it lies 33% above the host's phonon bands. The light atom with the largest share is C (67%), which is nearest to O at 1.24 Å and O at 1.30 Å.", "r²SCAN": 1634.0, "HSE06": 1688.0, "PBEsol": 1611.0, "RPBE": 1587.0}], "agreement": {"margin": 10.0, "all methods": {"on_each_member's_sign": {"agree": 2, "disagree": 0}, "on_each_pair's_order": {"agree": 1, "disagree": 0}}, "HSE06 against r²SCAN": {"on_each_member's_sign": {"agree": 2, "disagree": 0}, "on_each_pair's_order": {"agree": 1, "disagree": 0}, "mean_difference": 45.0, "mean_absolute_difference_as_percent_of_the_mean_size": 3.1, "mean_absolute_difference_in_changes_between_members_as_percent_of_their_mean_size": 4.6}, "PBEsol against r²SCAN": {"on_each_member's_sign": {"agree": 2, "disagree": 0}, "on_each_pair's_order": {"agree": 1, "disagree": 0}, "mean_difference": -21.5, "mean_absolute_difference_as_percent_of_the_mean_size": 1.5, "mean_absolute_difference_in_changes_between_members_as_percent_of_their_mean_size": 0.8}, "RPBE against r²SCAN": {"on_each_member's_sign": {"agree": 2, "disagree": 0}, "on_each_pair's_order": {"agree": 1, "disagree": 0}, "mean_difference": -42.5, "mean_absolute_difference_as_percent_of_the_mean_size": 3.0, "mean_absolute_difference_in_changes_between_members_as_percent_of_their_mean_size": 2.3}}}]}